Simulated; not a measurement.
{"property": "segregation of a dopant, solute or vacancy to a planar fault", "host": "InN", "host_structure": "wurtzite", "fault": "I1 stacking fault on (0 0 0 1)", "guest": "Sn on a site of N, at a charge of −1", "series": ["Guests on sites of N at the I1 stacking fault on (0 0 0 1) in wurtzite InN"], "definition": "A segregation energy is that of the cell with the guest at a site, less that with it at the reference, 12.5 Å from the fault's middle. A negative one means that the fault binds the guest. The cell has a uniform background of opposite charge, and no free carriers. The record is for this charge alone, which needn't be the stable one. The fault is polar: in r²SCAN an electron's potential energy steps by −0.099 eV across it, as the height rises towards the cation face. So a negative guest lies 0.099 eV higher anywhere below the fault, until free carriers screen the step. Its energies are shifted to count from the crystal on the other side, with the repeated cell's own field taken out. Every method takes r²SCAN's step, so they agree more than they otherwise would.", "method": "r²SCAN, with plane waves and PAW, in a fixed periodic cell of 216 sites, in which the faults lie 26 Å apart and the guest 12.3 Å from its images. The learned potential PET-MAD, which knows no charge, relaxed 24 starts, with the guest or its neighbours pushed off each site. r²SCAN relaxed every atom, from each ideal site and from a form off it, shaken and without symmetry. The plane waves faded out smoothly about a cutoff of 510 eV, with Gaussian smearing of 0.01 eV, and energies are taken to zero width. The k-mesh was 2×2×1, shifted off Γ. The DFT code's search for lower electronic states ran on each final structure, and included magnetic ones. HSE06 and PBEsol repeated the main sites as single points on r²SCAN's structures, at 480 and 480 eV. The structures were scaled by 0.998 for PBEsol, which brings the pure host to that functional's own volume. There is no spin–orbit coupling, and no vibration or temperature. Neighbours are listed out to 2.64 Å, or to 1.22 times the nearest one's distance if that is more.", "known_errors": "No segregation energy has been checked against a measurement. Wider or longer cells moved ten guests' energies by 0.003 eV (3%) on average, and at most by 0.019. A search with about three times the starts, and harder shakes, changed one of 32 cases drawn at random by over 0.01 eV: an interstitial H, by 0.08. None of those guests had a lone pair.", "segregation_energy_on_the_site_nearest_the_fault's_middle_eV": {"r2SCAN": -0.103, "HSE06": -0.117, "PBEsol": -0.084}, "agreement": "The methods agree on the sign. They span 0.033, or 33% of their mean size.", "sites": [{"height_ang": 1.09, "segregation_energy_eV": {"r2SCAN": -0.103, "HSE06": -0.117, "PBEsol": -0.084}, "r2SCAN": {"without_the_guest": {"stacking": "cubic", "neighbours_ang": "3 In at 2.164, 1 In at 2.176", "bader_charge_e": -1.54}, "neighbours_ang": "1 In at 2.583, 2 In at 2.588, 1 In at 2.597", "move_off_the_site_ang": 0.09, "bader_charge_e": -0.56, "gap_on_a_mesh_that_misses_the_band_edges_eV": 0.3}}, {"height_ang": -1.78, "segregation_energy_eV": {"r2SCAN": -0.059, "HSE06": -0.065, "PBEsol": -0.045}, "r2SCAN": {"without_the_guest": {"stacking": "hexagonal", "neighbours_ang": "3 In at 2.163, 1 In at 2.169", "bader_charge_e": -1.54}, "neighbours_ang": "2 In at 2.583, 1 In at 2.586, 1 In at 2.605", "move_off_the_site_ang": 0.03, "bader_charge_e": -0.54, "gap_on_a_mesh_that_misses_the_band_edges_eV": 0.26}}, {"height_ang": 3.95, "segregation_energy_eV": {"r2SCAN": 0.018}, "r2SCAN": {"without_the_guest": {"stacking": "hexagonal", "neighbours_ang": "3 In at 2.162, 1 In at 2.170", "bader_charge_e": -1.55}, "neighbours_ang": "2 In at 2.582, 2 In at 2.587", "move_off_the_site_ang": 0.04, "bader_charge_e": -0.59, "gap_on_a_mesh_that_misses_the_band_edges_eV": 0.3}}, {"height_ang": -4.65, "segregation_energy_eV": {"r2SCAN": 0.092}, "r2SCAN": {"without_the_guest": {"stacking": "hexagonal", "neighbours_ang": "3 In at 2.162, 1 In at 2.170", "bader_charge_e": -1.55}, "neighbours_ang": "2 In at 2.586, 1 In at 2.589, 1 In at 2.599", "move_off_the_site_ang": 0.08, "bader_charge_e": -0.57, "gap_on_a_mesh_that_misses_the_band_edges_eV": 0.22}}, {"height_ang": -10.37, "segregation_energy_eV": {"r2SCAN": 0.097}, "r2SCAN": {"without_the_guest": {"stacking": "hexagonal", "neighbours_ang": "3 In at 2.162, 1 In at 2.170", "bader_charge_e": -1.55}, "neighbours_ang": "2 In at 2.585, 1 In at 2.588, 1 In at 2.598", "move_off_the_site_ang": 0.07, "bader_charge_e": -0.58, "gap_on_a_mesh_that_misses_the_band_edges_eV": 0.22}}, {"height_ang": 12.54, "role": "the reference", "stands_at_eV": 0.0, "r2SCAN": {"without_the_guest": {"stacking": "hexagonal", "neighbours_ang": "3 In at 2.162, 1 In at 2.170", "bader_charge_e": -1.55}, "neighbours_ang": "3 In at 2.585, 1 In at 2.597", "move_off_the_site_ang": 0.07, "bader_charge_e": -0.58, "gap_on_a_mesh_that_misses_the_band_edges_eV": 0.23}}], "clean_fault_r2SCAN": {"energy_mJ_per_m2": 40.8, "expansion_along_the_normal_ang": 0.02, "volume_for_each_site_ang3": 15.6}, "perfect_crystal_r2SCAN": {"space_group": "P6_3mc (186)", "unstrained_cell_to_which_the_indices_refer": {"a_ang": 3.548, "b_ang": 3.548, "c_ang": 5.722, "alpha": 90.0, "beta": 90.0, "gamma": 120.0}, "bulk_modulus_at_fixed_shape_and_sites_GPa": 140, "unstrained_gap_eV": 0.08}, "structures_r2SCAN": {"about": "The atoms are those nearest the guest, in Å from it, with z along the fault's normal.", "cell_ang": [[10.643, -6.145, 0.0], [0.0, 12.289, 0.0], [-1.774, 1.024, 25.769]], "at_a_height_of_1.09_ang": ["Sn 0.000 0.000 0.000", "In 2.092 1.207 0.917", "In -0.013 -2.418 0.921", "In -2.103 1.199 0.917", "In -0.009 -0.001 -2.597", "In -0.004 -0.003 3.545", "N 1.852 -1.076 -2.930", "N -0.007 2.146 -2.934", "N -1.868 -1.077 -2.933", "N 1.829 -3.200 0.096", "N -1.857 3.186 0.094", "N 1.851 3.196 0.095", "N 3.694 0.005 0.095", "N -1.848 -3.209 0.095", "N -3.705 0.004 0.094", "N 1.844 1.065 3.082", "N -1.853 1.062 3.079", "N -0.006 -2.138 3.083"], "at_the_reference": ["Sn 0.000 0.000 0.000", "In 2.090 1.207 0.921", "In -0.011 -2.415 0.926", "In -2.099 1.200 0.921", "In -0.004 0.004 -2.597", "In -0.001 -0.001 3.541", "N -0.004 -2.139 -2.956", "N 1.852 1.072 -2.959", "N -1.860 1.071 -2.960", "N 1.819 -3.202 0.080", "N -1.864 3.179 0.079", "N 3.693 0.021 0.079", "N 1.863 3.188 0.079", "N -1.833 -3.211 0.079", "N -3.700 0.019 0.078", "N -1.850 1.065 3.077", "N 1.846 1.067 3.081", "N -0.004 -2.135 3.082"]}, "run_times": ["r²SCAN relaxation of the perfect crystal, in the DFT code (4 atoms): 14 s on 8 vCPUs (AMD EPYC).", "r²SCAN relaxation of a fault, with single points of it and of the perfect crystal, in the DFT code, 2 runs (18 to 34 atoms): 140 to 239 s each on 16 vCPUs (AMD EPYC, Intel Xeon).", "a search of a guest's sites and forms on the learned potential PET-MAD (216 atoms): 208 s on 16 vCPUs (AMD EPYC).", "r²SCAN runs of the wide cell without a guest, in the DFT code, 2 runs (216 atoms): 63 to 761 s each on 16 vCPUs (Intel Xeon).", "r²SCAN relaxation and single point of a guest at one site, in the DFT code, 12 runs (216 atoms): 794 to 1,556 s each on 16 vCPUs (AMD EPYC, Intel Xeon).", "HSE06 single points on r²SCAN's structures, in the DFT code (216 atoms): 90 s on one H100.", "PBEsol search for the perfect crystal's volume, in the DFT code (4 atoms): 5 s on 8 vCPUs (AMD EPYC).", "PBEsol single points on r²SCAN's structures, in the DFT code, 3 runs (216 atoms): 404 to 514 s each on 16 vCPUs (AMD EPYC, Intel Xeon)."]}